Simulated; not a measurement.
{"material": "Pm-3m NdCd(110) on P-4m2 CdZnTe₂(100) [zincblende (110)]", "family": "metals on semiconductors and insulators", "design": {"substrate": "CdZnTe2", "film": "NdCd", "fit": 1}, "method": "One abrupt interface between two stoichiometric slabs in vacuum, at 0 K, with the film strained to the substrate. Indices are on the axes of each space group's standard setting. Each crystal was relaxed beforehand in r²SCAN+rVV10 in VASP. The learned potential PET-MAD ranked its faces and endings, and with D3 chose the arrangement, and but for magnetic metals and some other magnets set the film's thinning and inner displacements and each slab's far face, which DFT holds as they are. r²SCAN+rVV10 in our DFT code (PAW, 480 eV, dipole correction) relaxed up to 6 Å on each side of the interface, and the same atoms of each slab alone, for up to three pairs of endings. The values are those of the pair with the highest work of separation less the cost of its two cuts, which is the potential's less what the bare slabs gain in DFT. Band edges are those of the unstrained bulk crystals in HSE06, plus any spin–orbit shift from r²SCAN in VASP, lined up by the atoms' potentials in each slab's middle, and followed to the interface along any field there.", "check_against_measurements": {"summary": "The barriers were compared with published measurements on 249 pairs, whatever face was measured and with a pair's two barriers related by its measured gap, and were 0.45 eV off for electrons and 0.53 for holes (root mean square), with the largest misses on wide gaps. Their differences between two substrates under one metal beat predicting none, though for electrons only narrowly without the gaps of over 5 eV, but those between two metals on one substrate didn't: they were 0.44 eV off against 0.38, though 70% of those measured at 0.2 eV or more had the right sign. The works were compared with those of 62 pairs, mostly from liquid drops on ceramics or glass and then raised by 28% (the median by which the solid metals' calculated surface energies exceed their liquids' measured surface tensions), and were 0.76 J/m² too high on average, most of all on nitrides, SiC and diamond, and their differences were worse than predicting none (1.04 against 0.54 J/m²). The dipole is unchecked. Where two metals' barriers were calculated to differ by 0.65 eV or more, the measured difference was typically a third of that, so a ranking of metals is the calculation's, and may not hold in real contacts. The 25 electron barriers that were calculated at 0.6 eV or less, with 1.5 eV or more for holes, were 0.5 eV too low on average. About a fifth of the library was added after this comparison: most of its magnets, ordered alloys and semimetals, every crystal of over 24 atoms, and those with Pr, Nd or a noble gas. Eleven electron barriers with those metals, seven of them Cr's, were then 0.77 eV off, or 0.43 without Cr on BN, which was 2.2 eV too low. Three more were stopped unfinished.", "properties": {"electron barrier": {"bar": "missed, with an error in a change of substrate of 0.63 eV, against a bar of 0.40 and 1.31 for predicting no change", "least_change_taken_as_resolved": "0.65 eV"}, "hole barrier": {"bar": "missed, with an error in a change of substrate of 0.80 eV, against a bar of 0.40 and 1.71 for predicting no change", "least_change_taken_as_resolved": "0.8 eV"}}, "failed": {"a barrier's change between two metals on one substrate": "an error of 0.44 eV, against a bar of 0.40 and 0.38 for predicting no change", "work of separation": "an error in a change of 1.04 J/m², against a bar of 0.45 and 0.54 for predicting no change"}}, "known_limit": "Against measurements of liquid metals on crystals with a gap, this method's works of separation did worse than predicting no change. They are those of ideal, clean faces, and can be many times the measured ones, above all on diamond, SiC and nitrides.", "warnings": ["Under this face, CdZnTe₂'s ordered cell has planes with unlike shares of Cd and Zn, where a random alloy's are alike. So its bare levels and the values belong to this ordering and ending, and needn't be the alloy's.", "The 4f electrons of Nd are held in the core, as for a trivalent atom, by pslibrary's PAW files with an added f projector that was set by agreement with VASP.", "CdZnTe₂ is a small ordered cell, which stands for a crystal whose mixed atoms are usually disordered. Its gap and band edges may differ from a random one's by a few tenths of an eV.", "Nothing tests how far the two crystals would react in time, or whether this interface could be grown. Other faces, endings or oxygen contents can give very different values."], "caution": "Some of these results are doubtful; see the notes after them.", "substrate": {"formula": "CdZnTe2", "space_group": "P-4m2", "lattice_lengths_A": [4.431, 4.431, 6.381], "face": "(100)", "cells_in_the_ending": 1, "outer_planes_before_relaxing": "CdTe, ZnTe at 2.2 Å", "on_the_relaxed_bare_face": "each element's outermost atom lies at a depth of 0.0 Å for Te, 0.7 Å for Cd and 2.3 Å for Zn", "hse06_gap_eV": 1.53, "r2scan_rvv10_gap_without_spin_orbit_coupling_eV": 1.36, "spin_orbit_coupling_included": true, "bare_ionisation_energy_eV": 5.32, "bare_electron_affinity_eV": 3.79}, "film": {"formula": "NdCd", "space_group": "Pm-3m", "lattice_lengths_A": [3.823, 3.823, 3.823], "face": "(110)", "cells_in_the_ending": 1, "outer_planes_before_relaxing": "NdCd, NdCd at 2.7 Å", "on_the_relaxed_bare_face": "each element's outermost atom lies at a depth of 0.0 Å for Cd and 0.1 Å for Nd", "note": "The lattice lengths are the unstrained crystal's, and the bare levels the strained film's.", "bare_work_function_eV": 3.52}, "fit": "4 cells of NdCd(110) on 3 of CdZnTe₂(100), with [001] along [011], in 84.8 Å² and 100 atoms; the film is strained by +2.2% and +0.4% in the plane and −1.4% along its normal", "values": {"electron_barrier_eV": 0.42, "hole_barrier_eV": 1.11, "work_of_separation_J_per_m2": 1.32, "shortest_distance_across_A": 2.83, "interface_dipole_eV": -0.69}, "standard_errors": {}, "definitions": {"electron_barrier_eV": "The substrate's conduction edge less the Fermi level.", "hole_barrier_eV": "The Fermi level less the substrate's valence edge.", "work_of_separation_J_per_m2": "The energy to part the interface into two relaxed slabs, with the film still strained.", "shortest_distance_across_A": "The shortest distance between an atom of the substrate and one of the film.", "interface_dipole_eV": "How far joining raises the film's levels against the substrate's, from where a common vacuum level puts them."}, "search": ["the learned potential PET-MAD, with D3's dispersion, relaxed 32 placings of 2 pairs of endings, and has a work of separation of 1.33 J/m² for this one", "CdZnTe₂ ends, before relaxing and in one cell of its face, in CdTe, ZnTe at 2.2 Å", "NdCd ends, before relaxing and in one cell of its face, in NdCd, NdCd at 2.7 Å", "CdZnTe₂'s indices are on its ordered cell's axes, and its (100) is the (110) face of its parent zincblende", "the potential has no spin, and was given La in place of Nd"], "other_endings": ["in the same DFT with CdZnTe₂ ending in ZnTe, CdTe at 2.2 Å, which ranks 0.11 J/m² behind: electron barrier 0.34 eV, hole barrier 1.18 eV, dipole −0.72 eV and work of separation 1.21 J/m², with a bare ionisation energy of 5.42 eV for CdZnTe₂ and Cd–Zn nearest across (its joined cell's furthest atom, of Nd, moved 1.12 Å)"], "bonding": "shortest distance across 2.83 Å (Cd–Cd, the film's atom first); contacts within 1.17 times their covalent radii and 0.7 Å of both atoms' shortest: Cd–Cd 4.7 per nm² at 2.83–3.06 Å, Nd–Te 8.3 per nm² at 3.07–3.79 Å, Cd–Te 1.2 per nm² at 3.16 Å, Nd–Cd 5.9 per nm² at 3.17–3.41 Å", "structure": {"cell_A": [[4.431, 6.381, 0.0], [-8.861, 6.381, 0.0], [0.0, 0.0, 48.0]], "symbols": "Zn Te Cd Te Zn Te Cd Te Zn Te Cd Te Zn Te Cd Te Zn Te Cd Te Zn Te Cd Te Zn Te Cd Te Zn Te Cd Te Zn Te Cd Te Zn Te Cd Te Zn Te Cd Te Zn Te Cd Te Zn Te Cd Te Zn Te Cd Te Zn Te Cd Te Nd Cd Nd Cd Nd Cd Nd Cd Nd Cd Nd Cd Nd Cd Nd Cd Nd Cd Nd Cd Nd Cd Nd Cd Nd Cd Nd Cd Nd Cd Nd Cd Nd Cd Nd Cd Nd Cd Nd Cd", "substrate_atoms": 60, "positions_from_the_learned_potential_A": [[-2.22, 9.16, 7.86], [-4.43, 8.03, 7.08], [-4.43, 6.47, 9.42], [-2.22, 11.1, 9.59], [-2.22, 9.57, 11.74], [-4.43, 8.11, 11.74], [-4.43, 6.38, 13.96], [-2.22, 11.03, 13.96], [-2.22, 9.57, 16.17], [-4.43, 8.11, 16.17], [-4.43, 6.38, 18.39], [-2.22, 11.03, 18.39], [-2.22, 9.57, 20.6], [-4.43, 8.11, 20.6], [-4.45, 6.43, 22.83], [-2.18, 11.03, 22.83], [-2.22, 9.68, 25.09], [-4.36, 8.12, 25.08], [-4.13, 6.92, 27.64], [-6.66, 5.0, 27.2], [-6.65, 9.16, 7.86], [-0.0, 1.64, 7.08], [0.0, 0.09, 9.42], [2.21, 4.72, 9.59], [2.22, 3.19, 11.74], [0.0, 1.73, 11.74], [0.0, 0.0, 13.96], [2.22, 4.65, 13.96], [2.22, 3.19, 16.17], [0.0, 1.73, 16.17], [0.0, 0.0, 18.39], [2.22, 4.65, 18.39], [2.22, 3.19, 20.6], [0.0, 1.73, 20.6], [-4.4, 12.71, 22.77], [2.2, 4.7, 22.78], [-6.56, 9.57, 24.92], [0.04, 1.78, 24.9], [-0.74, 1.27, 27.54], [2.46, 4.64, 27.12], [-2.22, 2.78, 7.86], [-0.0, 8.03, 7.08], [0.0, 6.47, 9.42], [-2.22, 4.72, 9.59], [-2.22, 3.19, 11.74], [-0.0, 8.11, 11.74], [0.0, 6.38, 13.96], [-2.22, 4.65, 13.96], [-2.22, 3.19, 16.17], [-0.0, 8.11, 16.17], [0.0, 6.38, 18.39], [-2.22, 4.65, 18.39], [-2.22, 3.19, 20.6], [-0.0, 8.11, 20.6], [-0.03, 6.42, 22.86], [-2.25, 4.7, 22.75], [-2.25, 3.1, 24.78], [-0.06, 8.05, 25.23], [-0.01, 6.08, 27.44], [-2.46, 4.41, 27.1], [0.07, 8.57, 40.92], [-1.04, 2.19, 40.68], [2.27, 6.98, 38.0], [-3.27, 3.8, 38.26], [0.05, 8.59, 35.31], [-1.06, 2.2, 35.31], [2.43, 6.83, 32.78], [-3.42, 3.47, 32.22], [-0.43, 9.13, 28.65], [-1.25, 2.06, 30.19], [-4.36, 11.76, 40.92], [-5.47, 5.38, 40.68], [-2.16, 10.17, 38.0], [-7.7, 6.99, 38.26], [-4.38, 11.78, 35.31], [-5.49, 5.4, 35.31], [-2.27, 10.25, 32.53], [-7.59, 7.19, 32.29], [-4.36, 11.66, 29.59], [-5.47, 5.77, 30.13], [-2.15, 5.38, 40.92], [1.18, 5.38, 40.68], [0.05, 3.79, 38.0], [-1.05, 6.99, 38.26], [-2.16, 5.4, 35.31], [1.16, 5.4, 35.31], [-0.01, 3.93, 32.6], [-0.84, 7.34, 32.32], [-2.07, 5.48, 30.0], [1.09, 6.21, 30.05], [-6.58, 8.57, 40.92], [-3.26, 8.57, 40.68], [-4.38, 6.98, 38.0], [-5.48, 10.18, 38.26], [-6.59, 8.59, 35.31], [-3.27, 8.59, 35.31], [-4.27, 6.86, 32.8], [-5.58, 9.92, 32.32], [-6.87, 8.8, 29.43], [-3.49, 8.46, 30.08]], "relaxed_positions_A": [[-2.22, 9.16, 7.86], [-4.43, 8.03, 7.08], [-4.43, 6.47, 9.42], [-2.22, 11.1, 9.59], [-2.22, 9.57, 11.74], [-4.43, 8.11, 11.74], [-4.43, 6.38, 13.96], [-2.22, 11.03, 13.96], [-2.22, 9.57, 16.17], [-4.43, 8.11, 16.17], [-4.43, 6.38, 18.39], [-2.22, 11.03, 18.39], [-2.22, 9.57, 20.6], [-4.43, 8.11, 20.6], [-4.46, 6.45, 22.87], [-2.18, 11.03, 22.83], [-2.24, 9.71, 25.13], [-4.39, 8.15, 25.09], [-4.05, 7.0, 27.66], [-6.66, 5.02, 27.24], [-6.65, 9.16, 7.86], [-0.0, 1.64, 7.08], [0.0, 0.09, 9.42], [2.21, 4.72, 9.59], [2.22, 3.19, 11.74], [0.0, 1.73, 11.74], [0.0, 0.0, 13.96], [2.22, 4.65, 13.96], [2.22, 3.19, 16.17], [0.0, 1.73, 16.17], [0.0, 0.0, 18.39], [2.22, 4.65, 18.39], [2.22, 3.19, 20.6], [0.0, 1.73, 20.6], [-4.4, 12.7, 22.77], [2.19, 4.7, 22.78], [-6.59, 9.62, 24.98], [0.01, 1.82, 24.84], [-0.45, 1.24, 27.52], [2.34, 4.6, 27.25], [-2.22, 2.78, 7.86], [-0.0, 8.03, 7.08], [0.0, 6.47, 9.42], [-2.22, 4.72, 9.59], [-2.22, 3.19, 11.74], [0.0, 8.11, 11.74], [0.0, 6.38, 13.96], [-2.22, 4.65, 13.96], [-2.22, 3.19, 16.17], [0.0, 8.11, 16.17], [0.0, 6.38, 18.39], [-2.22, 4.65, 18.39], [-2.22, 3.19, 20.6], [0.0, 8.11, 20.6], [-0.05, 6.41, 22.86], [-2.28, 4.7, 22.75], [-2.3, 3.1, 24.81], [-0.1, 8.05, 25.19], [-0.13, 6.17, 27.46], [-2.54, 4.36, 27.15], [0.15, 8.49, 40.8], [-0.95, 2.11, 40.55], [2.35, 6.9, 37.87], [-3.18, 3.72, 38.14], [0.14, 8.51, 35.18], [-0.97, 2.12, 35.18], [2.5, 6.75, 32.64], [-3.34, 3.41, 32.27], [-0.48, 9.16, 28.79], [-1.33, 2.1, 30.09], [-4.28, 11.68, 40.8], [-5.38, 5.3, 40.55], [-2.08, 10.09, 37.87], [-7.61, 6.91, 38.14], [-4.29, 11.7, 35.18], [-5.4, 5.31, 35.18], [-2.21, 10.17, 32.45], [-7.55, 7.1, 32.34], [-4.38, 11.71, 29.66], [-5.5, 5.8, 30.07], [-2.06, 5.3, 40.8], [1.26, 5.3, 40.55], [0.14, 3.71, 37.87], [-0.96, 6.91, 38.14], [-2.08, 5.31, 35.18], [1.25, 5.31, 35.18], [0.03, 3.89, 32.52], [-0.8, 7.25, 32.34], [-2.11, 5.52, 29.96], [1.1, 6.15, 30.0], [-6.49, 8.49, 40.8], [-3.17, 8.49, 40.55], [-4.29, 6.9, 37.87], [-5.39, 10.1, 38.14], [-6.51, 8.51, 35.18], [-3.18, 8.51, 35.18], [-4.2, 6.76, 32.71], [-5.49, 9.86, 32.37], [-6.91, 8.84, 29.61], [-3.53, 8.47, 30.07]], "largest_force_eV_per_A": 0.04}, "notes_on_the_results": {"warnings": ["The joined cell has rearranged, moving an atom of Cd in CdZnTe₂ by 1.3 Å and an atom of Nd in NdCd by 1.4 Å, and another search could end elsewhere."]}, "run_times": ["structure search with the learned potential PET-MAD and D3 (100 atoms): 140 s on 16 vCPUs (AMD EPYC).", "r²SCAN+rVV10 potentials and edges of a bulk crystal in our DFT code (4 atoms): 5 s on 16 vCPUs (AMD EPYC).", "HSE06 band edges of a bulk crystal in our DFT code (4 atoms): 8 s on 16 vCPUs (AMD EPYC).", "r²SCAN+rVV10 relaxation of a slab in our DFT code, 5 runs (40 to 100 atoms): 81 to 889 s each on 16 vCPUs (Intel Xeon).", "r²SCAN+rVV10 single point of a slab in our DFT code, 5 runs (40 to 100 atoms): 62 to 441 s each on 16 vCPUs (Intel Xeon)."]}